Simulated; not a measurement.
{"material": "Fm-3m Pd(100) on Ia-3d Y₃Al₅O₁₂(100)", "family": "metals on semiconductors and insulators", "design": {"substrate": "Y3Al5O12", "film": "Pd", "fit": 1}, "method": "One abrupt interface between two stoichiometric slabs in vacuum, at 0 K, with the film strained to the substrate. Indices are on the axes of each space group's standard setting. Each crystal was relaxed beforehand in r²SCAN+rVV10 in VASP. The learned potential PET-MAD ranked its faces and endings, and with D3 chose the arrangement, and but for magnetic metals and some other magnets set the film's thinning and inner displacements and each slab's far face, which DFT holds as they are. r²SCAN+rVV10 in our DFT code (PAW, 480 eV, dipole correction) relaxed up to 6 Å on each side of the interface, and the same atoms of each slab alone, for up to three pairs of endings. The values are those of the pair with the highest work of separation less the cost of its two cuts, which is the potential's less what the bare slabs gain in DFT. Band edges are those of the unstrained bulk crystals in HSE06, plus any spin–orbit shift from r²SCAN in VASP, lined up by the atoms' potentials in each slab's middle, and followed to the interface along any field there.", "check_against_measurements": {"summary": "The barriers were compared with published measurements on 249 pairs, whatever face was measured and with a pair's two barriers related by its measured gap, and were 0.45 eV off for electrons and 0.53 for holes (root mean square), with the largest misses on wide gaps. Their differences between two substrates under one metal beat predicting none, though for electrons only narrowly without the gaps of over 5 eV, but those between two metals on one substrate didn't: they were 0.44 eV off against 0.38, though 70% of those measured at 0.2 eV or more had the right sign. The works were compared with those of 62 pairs, mostly from liquid drops on ceramics or glass and then raised by 28% (the median by which the solid metals' calculated surface energies exceed their liquids' measured surface tensions), and were 0.76 J/m² too high on average, most of all on nitrides, SiC and diamond, and their differences were worse than predicting none (1.04 against 0.54 J/m²). The dipole is unchecked. Where two metals' barriers were calculated to differ by 0.65 eV or more, the measured difference was typically a third of that, so a ranking of metals is the calculation's, and may not hold in real contacts. The 25 electron barriers that were calculated at 0.6 eV or less, with 1.5 eV or more for holes, were 0.5 eV too low on average. About a fifth of the library was added after this comparison: most of its magnets, ordered alloys and semimetals, every crystal of over 24 atoms, and those with Pr, Nd or a noble gas. Eleven electron barriers with those metals, seven of them Cr's, were then 0.77 eV off, or 0.43 without Cr on BN, which was 2.2 eV too low. Three more were stopped unfinished.", "properties": {"electron barrier": {"bar": "missed, with an error in a change of substrate of 0.63 eV, against a bar of 0.40 and 1.31 for predicting no change", "least_change_taken_as_resolved": "0.65 eV"}, "hole barrier": {"bar": "missed, with an error in a change of substrate of 0.80 eV, against a bar of 0.40 and 1.71 for predicting no change", "least_change_taken_as_resolved": "0.8 eV"}}, "failed": {"a barrier's change between two metals on one substrate": "an error of 0.44 eV, against a bar of 0.40 and 0.38 for predicting no change", "work of separation": "an error in a change of 1.04 J/m², against a bar of 0.45 and 0.54 for predicting no change"}}, "known_limit": "Against measurements of liquid metals on crystals with a gap, this method's works of separation did worse than predicting no change. They are those of ideal, clean faces, and can be many times the measured ones, above all on diamond, SiC and nitrides.", "warnings": ["Only those faces of Y₃Al₅O₁₂ that have small cells were tried, so it may have one of lower energy.", "Nothing tests how far the two crystals would react in time, or whether this interface could be grown. Other faces, endings or oxygen contents can give very different values."], "caution": "Some of these results are doubtful; see the notes after them.", "substrate": {"formula": "Y3Al5O12", "space_group": "Ia-3d", "lattice_lengths_A": [11.98, 11.98, 11.98], "face": "(100)", "cells_in_the_ending": 1, "outer_planes_before_relaxing": "YAlO, O₃ at 0.6 Å, O₈ at 1.3 Å, Y₄Al₈ at 1.8 Å (the cut goes through a plane of Y₂Al₂O₄, and leaves it partly filled, with YAlO)", "on_the_relaxed_bare_face": "each element's outermost atom lies at a depth of 0.0 Å for O, 0.3 Å for Y and 0.6 Å for Al", "hse06_gap_eV": 6.25, "r2scan_rvv10_gap_without_spin_orbit_coupling_eV": 5.06, "spin_orbit_coupling_included": true, "bare_ionisation_energy_eV": 7.69, "bare_electron_affinity_eV": 1.44}, "film": {"formula": "Pd", "space_group": "Fm-3m", "lattice_lengths_A": [3.897, 3.897, 3.897], "face": "(100)", "cells_in_the_ending": 1, "outer_planes_before_relaxing": "Pd, Pd at 1.9 Å", "note": "The lattice lengths are the unstrained crystal's, and the bare levels the strained film's.", "bare_work_function_eV": 5.24}, "fit": "18 cells of Pd(100) on 1 of Y₃Al₅O₁₂(100), with [010] along [001], in 143.5 Å² and 388 atoms; the film is strained by +2.5% and +2.5% in the plane and −3.9% along its normal", "values": {"electron_barrier_eV": 2.96, "hole_barrier_eV": 3.28, "work_of_separation_J_per_m2": 1.35, "shortest_distance_across_A": 2.03, "interface_dipole_eV": 0.83}, "standard_errors": {}, "definitions": {"electron_barrier_eV": "The substrate's conduction edge less the Fermi level.", "hole_barrier_eV": "The Fermi level less the substrate's valence edge.", "work_of_separation_J_per_m2": "The energy to part the interface into two relaxed slabs, with the film still strained.", "shortest_distance_across_A": "The shortest distance between an atom of the substrate and one of the film.", "interface_dipole_eV": "How far joining raises the film's levels against the substrate's, from where a common vacuum level puts them."}, "search": ["the learned potential PET-MAD, with D3's dispersion, relaxed 32 placings, and has a work of separation of 1.44 J/m² for this one", "Y₃Al₅O₁₂ ends, before relaxing and in one cell of its face, in YAlO, O₃ at 0.6 Å, O₈ at 1.3 Å, Y₄Al₈ at 1.8 Å (the cut goes through a plane of Y₂Al₂O₄, and leaves it partly filled, with YAlO)"], "other_endings": [], "bonding": "shortest distance across 2.03 Å (Pd–O, the film's atom first); contacts within 1.17 times their covalent radii and 0.7 Å of both atoms' shortest: Pd–O 5.6 per nm² at 2.03–2.23 Å, Pd–Al 3.5 per nm² at 2.31–2.99 Å, Pd–Y 4.2 per nm² at 2.58–3.25 Å", "structure": {"cell_A": [[11.98, 0.0, 0.0], [0.0, 11.98, 0.0], [0.0, 0.0, 46.08]], "symbols": "O Y Al O O O O O O O O O O O Y Y Y Y Al Al Al Al Al Al Al Al O O O O O O O O O O O O Y Y Al Al O O O O O O O O O O O O Y Y Y Y Al Al Al Al Al Al Al Al O O O O O O O O O O O O Y Y Al Al O O O O O O O O O O O O Y Y Y Y Al Al Al Al Al Al Al Al O O O O O O O O O O O O Y Y Al Al O O O O O O O O O O O O Y Y Y Y Al Al Al Al Al Al Al Al O O O O O O O O O O O O Y Y Al Al O O O O O O O O O O O O Y Y Y Y Al Al Al Al Al Al Al Al O O O O O O O O O O O O Y Y Al Al O O O O O O O O O O O O Y Y Y Y Al Al Al Al Al Al Al Al O O O O O O O O O O O O Y Y Al Al O O O O O O O O O O O O Y Y Y Y Al Al Al Al Al Al Al Al O O O O O O O O O O O Y Al O Pd Pd Pd Pd Pd Pd Pd Pd Pd Pd Pd Pd Pd Pd Pd Pd Pd Pd Pd Pd Pd Pd Pd Pd Pd Pd Pd Pd Pd Pd Pd Pd Pd Pd Pd Pd Pd Pd Pd Pd Pd Pd Pd Pd Pd Pd Pd Pd Pd Pd Pd Pd Pd Pd Pd Pd Pd Pd Pd Pd Pd Pd Pd Pd Pd Pd Pd Pd Pd Pd Pd Pd Pd Pd Pd Pd Pd Pd Pd Pd Pd Pd Pd Pd Pd Pd Pd Pd Pd Pd Pd Pd Pd Pd Pd Pd Pd Pd Pd Pd Pd Pd Pd Pd Pd Pd Pd Pd", "substrate_atoms": 280, "positions_from_the_learned_potential_A": [[3.44, 8.16, 7.06], [3.05, 6.22, 7.34], [8.24, 7.06, 7.72], [5.26, 6.11, 7.71], [0.71, 5.68, 7.65], [6.47, 0.23, 7.6], [1.26, 9.34, 8.24], [10.67, 3.39, 8.31], [4.76, 2.68, 8.4], [7.06, 8.28, 7.98], [2.22, 1.45, 8.56], [8.18, 5.45, 8.26], [9.74, 7.8, 8.16], [3.8, 10.69, 8.65], [6.05, 10.54, 8.74], [0.18, 7.47, 8.8], [0.06, 1.6, 8.99], [5.93, 4.47, 8.92], [9.35, 9.18, 9.23], [3.05, 2.94, 9.07], [9.17, 2.77, 9.06], [3.1, 9.03, 8.54], [6.03, 1.47, 8.67], [11.92, 4.57, 8.78], [0.69, 10.15, 9.63], [5.76, 7.37, 8.82], [3.47, 4.73, 9.18], [9.76, 1.13, 9.23], [8.44, 10.63, 9.27], [2.39, 7.2, 9.28], [4.72, 8.54, 9.56], [7.38, 2.68, 9.09], [1.11, 3.48, 9.55], [11.04, 9.41, 9.76], [0.58, 11.78, 10.1], [5.48, 0.47, 10.08], [6.52, 6.38, 10.13], [11.26, 5.71, 10.02], [8.96, 5.95, 10.38], [3.12, 0.08, 10.13], [9.02, 11.94, 10.28], [2.94, 5.94, 10.36], [8.68, 8.31, 10.68], [9.31, 3.62, 10.68], [2.22, 9.74, 10.64], [3.35, 2.39, 10.76], [6.37, 10.2, 11.25], [0.38, 7.73, 11.34], [5.65, 4.16, 11.26], [11.59, 1.82, 11.31], [1.75, 5.37, 11.54], [10.18, 11.38, 11.53], [4.16, 6.53, 11.5], [7.82, 0.64, 11.46], [1.49, 2.99, 11.91], [10.5, 8.95, 12.01], [4.47, 9.03, 11.77], [7.47, 2.96, 11.93], [5.96, 6.0, 11.86], [5.99, 0.0, 11.82], [11.97, 5.99, 11.87], [11.98, 0.04, 11.91], [10.47, 3.02, 11.9], [1.44, 8.95, 12.0], [7.48, 8.98, 11.87], [4.51, 2.98, 11.92], [10.19, 6.59, 12.26], [1.76, 0.62, 12.28], [7.78, 5.38, 12.24], [4.2, 11.36, 12.2], [5.64, 1.78, 12.54], [11.58, 4.23, 12.5], [6.32, 7.79, 12.48], [0.32, 10.18, 12.56], [3.36, 3.6, 13.09], [2.63, 8.38, 13.09], [9.35, 2.39, 13.09], [8.62, 9.59, 13.09], [3.0, 5.99, 13.38], [8.99, 0.0, 13.38], [3.0, 0.0, 13.38], [8.99, 5.99, 13.38], [11.37, 0.37, 13.66], [6.6, 11.61, 13.66], [5.38, 5.62, 13.66], [0.61, 6.36, 13.66], [7.2, 3.36, 14.27], [4.78, 9.35, 14.27], [10.77, 8.62, 14.27], [1.21, 2.63, 14.27], [8.38, 7.2, 14.51], [2.39, 10.77, 14.51], [3.6, 1.21, 14.51], [9.59, 4.78, 14.51], [0.0, 4.49, 14.88], [5.99, 1.5, 14.88], [5.99, 7.49, 14.88], [0.0, 10.48, 14.88], [3.0, 3.0, 14.88], [8.99, 8.99, 14.88], [3.0, 8.99, 14.88], [8.99, 3.0, 14.88], [0.0, 7.49, 14.88], [5.99, 10.48, 14.88], [5.99, 4.49, 14.88], [0.0, 1.5, 14.88], [9.59, 10.77, 15.24], [3.6, 7.2, 15.24], [2.39, 4.78, 15.24], [8.38, 1.21, 15.24], [10.77, 2.63, 15.48], [1.21, 8.62, 15.48], [7.2, 9.35, 15.48], [4.78, 3.36, 15.48], [6.6, 5.62, 16.09], [11.37, 6.36, 16.09], [0.61, 0.37, 16.09], [5.38, 11.61, 16.09], [3.0, 0.0, 16.37], [8.99, 5.99, 16.37], [3.0, 5.99, 16.37], [8.99, 0.0, 16.37], [2.63, 2.39, 16.66], [3.36, 9.59, 16.66], [8.62, 3.6, 16.66], [9.35, 8.38, 16.66], [0.37, 4.21, 17.26], [6.36, 1.78, 17.26], [11.61, 10.2, 17.26], [5.62, 7.77, 17.26], [7.77, 11.37, 17.5], [4.21, 5.38, 17.5], [10.2, 0.61, 17.5], [1.78, 6.6, 17.5], [7.49, 8.99, 17.87], [4.49, 3.0, 17.87], [10.48, 3.0, 17.87], [1.5, 8.99, 17.87], [0.0, 0.0, 17.87], [0.0, 5.99, 17.87], [5.99, 0.0, 17.87], [5.99, 5.99, 17.87], [4.49, 8.99, 17.87], [7.49, 3.0, 17.87], [1.5, 3.0, 17.87], [10.48, 8.99, 17.87], [4.21, 0.61, 18.24], [7.77, 6.6, 18.24], [1.78, 11.37, 18.24], [10.2, 5.38, 18.24], [11.61, 7.77, 18.48], [5.62, 10.2, 18.48], [0.37, 1.78, 18.48], [6.36, 4.21, 18.48], [9.35, 9.59, 19.08], [8.62, 2.39, 19.08], [3.36, 8.38, 19.08], [2.63, 3.6, 19.08], [8.99, 0.0, 19.37], [3.0, 5.99, 19.37], [8.99, 5.99, 19.37], [3.0, 0.0, 19.37], [5.38, 6.36, 19.65], [0.61, 5.62, 19.65], [11.37, 11.61, 19.65], [6.6, 0.37, 19.65], [1.21, 9.35, 20.26], [10.77, 3.36, 20.26], [4.78, 2.63, 20.26], [7.2, 8.62, 20.26], [2.39, 1.21, 20.5], [8.38, 4.78, 20.5], [9.59, 7.2, 20.5], [3.6, 10.77, 20.5], [5.99, 10.48, 20.87], [0.0, 7.49, 20.87], [0.0, 1.5, 20.87], [5.99, 4.49, 20.87], [8.99, 8.99, 20.87], [3.0, 3.0, 20.87], [8.99, 3.0, 20.87], [3.0, 8.99, 20.87], [5.99, 1.5, 20.87], [0.0, 4.49, 20.87], [0.0, 10.48, 20.87], [5.99, 7.49, 20.87], [3.6, 4.78, 21.23], [9.59, 1.21, 21.23], [8.38, 10.77, 21.23], [2.39, 7.2, 21.23], [4.78, 8.62, 21.47], [7.2, 2.63, 21.47], [1.21, 3.36, 21.47], [10.77, 9.35, 21.47], [0.61, 11.61, 22.08], [5.38, 0.37, 22.08], [6.6, 6.36, 22.08], [11.37, 5.62, 22.08], [8.99, 5.99, 22.36], [3.0, 0.0, 22.36], [8.99, 0.0, 22.36], [3.0, 5.99, 22.36], [8.62, 8.38, 22.65], [9.35, 3.6, 22.65], [2.63, 9.59, 22.65], [3.36, 2.39, 22.65], [6.35, 10.2, 23.24], [0.36, 7.77, 23.23], [5.61, 4.21, 23.22], [11.63, 1.77, 23.24], [1.79, 5.37, 23.5], [10.21, 11.41, 23.52], [4.2, 6.6, 23.5], [7.75, 0.6, 23.46], [1.5, 2.98, 23.85], [10.48, 8.98, 23.86], [4.49, 9.0, 23.85], [7.47, 2.98, 23.81], [5.95, 5.99, 23.85], [5.96, 0.01, 23.86], [0.03, 5.98, 23.86], [0.03, 0.01, 23.9], [10.49, 2.98, 23.83], [1.49, 8.97, 23.83], [7.48, 8.99, 23.85], [4.48, 3.02, 23.84], [10.21, 6.55, 24.21], [1.8, 0.61, 24.24], [7.75, 5.35, 24.19], [4.18, 11.41, 24.25], [5.61, 1.81, 24.44], [11.62, 4.17, 24.49], [6.35, 7.78, 24.45], [0.37, 10.19, 24.44], [3.33, 3.66, 25.04], [2.62, 8.32, 25.02], [9.34, 2.32, 24.98], [8.63, 9.62, 25.02], [3.0, 6.0, 25.55], [8.93, 11.95, 25.34], [2.98, 0.02, 25.48], [8.97, 5.95, 25.3], [11.49, 0.36, 25.77], [6.59, 11.67, 25.62], [5.38, 5.62, 25.62], [0.62, 6.33, 25.63], [7.21, 3.29, 26.26], [4.75, 9.46, 26.2], [10.81, 8.61, 26.2], [1.22, 2.53, 26.36], [8.41, 7.24, 26.33], [2.34, 10.7, 26.47], [3.6, 1.32, 26.47], [9.49, 4.71, 26.47], [11.98, 4.46, 26.83], [5.82, 1.5, 26.81], [6.02, 7.54, 26.79], [0.09, 10.4, 26.78], [2.99, 3.03, 26.75], [8.96, 9.01, 26.81], [2.99, 9.0, 26.69], [9.01, 2.9, 26.67], [0.02, 7.46, 26.84], [5.98, 10.54, 26.85], [6.02, 4.49, 26.81], [0.01, 1.47, 27.07], [9.65, 10.75, 27.15], [3.76, 7.39, 27.25], [2.27, 4.67, 27.27], [8.46, 1.2, 27.23], [10.7, 2.64, 27.36], [1.29, 8.56, 27.4], [7.2, 9.38, 27.3], [4.73, 3.45, 27.4], [6.81, 5.65, 27.86], [11.32, 6.3, 27.98], [5.52, 11.7, 28.08], [9.01, 6.11, 28.2], [9.33, 0.06, 28.3], [9.31, 8.29, 28.49], [10.19, 7.37, 39.02], [10.19, 9.36, 37.18], [10.19, 7.37, 35.32], [10.27, 9.38, 33.46], [10.2, 7.36, 31.55], [10.3, 9.51, 29.78], [6.19, 7.37, 39.02], [6.19, 9.36, 37.18], [6.19, 7.37, 35.32], [6.12, 9.36, 33.5], [6.0, 7.42, 31.63], [5.93, 9.41, 29.66], [8.19, 5.37, 39.02], [8.19, 7.37, 37.18], [8.19, 5.37, 35.32], [8.18, 7.32, 33.46], [8.2, 5.41, 31.55], [7.88, 7.72, 29.99], [10.19, 3.37, 39.02], [10.19, 5.37, 37.18], [10.19, 3.37, 35.32], [10.22, 5.39, 33.44], [10.21, 3.28, 31.82], [10.48, 4.98, 30.02], [2.2, 7.37, 39.02], [2.2, 9.36, 37.18], [2.2, 7.37, 35.32], [2.18, 9.37, 33.43], [2.23, 7.37, 31.5], [2.0, 9.49, 29.47], [4.2, 5.37, 39.02], [4.2, 7.37, 37.18], [4.2, 5.37, 35.32], [4.13, 7.37, 33.48], [4.13, 5.39, 31.52], [3.99, 7.44, 29.4], [6.19, 3.37, 39.02], [6.19, 5.37, 37.18], [6.19, 3.37, 35.32], [6.16, 5.38, 33.42], [6.16, 3.36, 31.57], [6.06, 5.46, 29.78], [8.19, 1.38, 39.02], [8.19, 3.37, 37.18], [8.19, 1.38, 35.32], [8.14, 3.39, 33.47], [8.23, 1.37, 31.61], [8.17, 3.39, 29.76], [10.19, 11.36, 39.02], [10.19, 1.38, 37.18], [10.19, 11.36, 35.32], [10.22, 1.33, 33.51], [10.28, 11.47, 31.52], [10.32, 1.7, 29.68], [0.2, 5.37, 39.02], [0.2, 7.37, 37.18], [0.2, 5.37, 35.32], [0.23, 7.37, 33.43], [0.45, 5.33, 31.65], [0.27, 7.27, 29.76], [2.2, 3.37, 39.02], [2.2, 5.37, 37.18], [2.2, 3.37, 35.32], [2.27, 5.37, 33.5], [2.34, 3.34, 31.55], [2.31, 5.26, 29.39], [4.2, 1.38, 39.02], [4.2, 3.37, 37.18], [4.2, 1.38, 35.32], [4.22, 3.37, 33.45], [4.16, 1.35, 31.54], [4.25, 3.28, 29.55], [6.19, 11.36, 39.02], [6.19, 1.38, 37.18], [6.19, 11.36, 35.32], [6.17, 1.38, 33.45], [6.03, 11.32, 31.68], [6.25, 1.33, 29.78], [8.19, 9.36, 39.02], [8.19, 11.36, 37.18], [8.19, 9.36, 35.32], [8.19, 11.41, 33.48], [8.21, 9.41, 31.86], [8.04, 11.19, 30.01], [0.2, 1.38, 39.02], [0.2, 3.37, 37.18], [0.2, 1.38, 35.32], [0.28, 3.37, 33.48], [0.31, 1.39, 31.58], [0.51, 3.31, 29.68], [2.2, 11.36, 39.02], [2.2, 1.38, 37.18], [2.2, 11.36, 35.32], [2.22, 1.35, 33.45], [2.18, 11.36, 31.42], [2.26, 1.36, 29.48], [4.2, 9.36, 39.02], [4.2, 11.36, 37.18], [4.2, 9.36, 35.32], [4.12, 11.35, 33.47], [4.05, 9.35, 31.51], [4.07, 11.36, 29.57], [0.2, 9.36, 39.02], [0.2, 11.36, 37.18], [0.2, 9.36, 35.32], [0.24, 11.37, 33.43], [0.24, 9.4, 31.54], [0.14, 11.7, 29.31]], "relaxed_positions_A": [[3.44, 8.16, 7.06], [3.05, 6.22, 7.34], [8.24, 7.06, 7.72], [5.26, 6.11, 7.71], [0.71, 5.68, 7.65], [6.47, 0.23, 7.6], [1.26, 9.34, 8.24], [10.67, 3.39, 8.31], [4.76, 2.68, 8.4], [7.06, 8.28, 7.98], [2.22, 1.45, 8.56], [8.18, 5.45, 8.26], [9.74, 7.8, 8.16], [3.8, 10.69, 8.65], [6.05, 10.54, 8.74], [0.18, 7.47, 8.8], [0.06, 1.6, 8.99], [5.93, 4.47, 8.92], [9.35, 9.18, 9.23], [3.05, 2.94, 9.07], [9.17, 2.77, 9.06], [3.1, 9.03, 8.54], [6.03, 1.47, 8.67], [11.92, 4.57, 8.78], [0.69, 10.15, 9.63], [5.76, 7.37, 8.82], [3.47, 4.73, 9.18], [9.76, 1.13, 9.23], [8.44, 10.63, 9.27], [2.39, 7.2, 9.28], [4.72, 8.54, 9.56], [7.38, 2.68, 9.09], [1.11, 3.48, 9.55], [11.04, 9.41, 9.76], [0.58, 11.78, 10.1], [5.48, 0.47, 10.08], [6.52, 6.38, 10.13], [11.26, 5.71, 10.02], [8.96, 5.95, 10.38], [3.12, 0.08, 10.13], [9.02, 11.94, 10.28], [2.94, 5.94, 10.36], [8.68, 8.31, 10.68], [9.31, 3.62, 10.68], [2.22, 9.74, 10.64], [3.35, 2.39, 10.76], [6.37, 10.2, 11.25], [0.38, 7.73, 11.34], [5.65, 4.16, 11.26], [11.59, 1.82, 11.31], [1.75, 5.37, 11.54], [10.18, 11.38, 11.53], [4.16, 6.53, 11.5], [7.82, 0.64, 11.46], [1.49, 2.99, 11.91], [10.5, 8.95, 12.01], [4.47, 9.03, 11.77], [7.47, 2.96, 11.93], [5.96, 6.0, 11.86], [5.99, 0.0, 11.82], [11.97, 5.99, 11.87], [11.98, 0.04, 11.91], [10.47, 3.02, 11.9], [1.44, 8.95, 12.0], [7.48, 8.98, 11.87], [4.51, 2.98, 11.92], [10.19, 6.59, 12.26], [1.76, 0.62, 12.28], [7.78, 5.38, 12.24], [4.2, 11.36, 12.2], [5.64, 1.78, 12.54], [11.58, 4.23, 12.5], [6.32, 7.79, 12.48], [0.32, 10.18, 12.56], [3.36, 3.6, 13.09], [2.63, 8.38, 13.09], [9.35, 2.39, 13.09], [8.62, 9.59, 13.09], [3.0, 5.99, 13.38], [8.99, 0.0, 13.38], [3.0, 0.0, 13.38], [8.99, 5.99, 13.38], [11.37, 0.37, 13.66], [6.6, 11.61, 13.66], [5.38, 5.62, 13.66], [0.61, 6.36, 13.66], [7.2, 3.36, 14.27], [4.78, 9.35, 14.27], [10.77, 8.62, 14.27], [1.21, 2.63, 14.27], [8.38, 7.2, 14.51], [2.39, 10.77, 14.51], [3.6, 1.21, 14.51], [9.59, 4.78, 14.51], [0.0, 4.49, 14.88], [5.99, 1.5, 14.88], [5.99, 7.49, 14.88], [0.0, 10.48, 14.88], [3.0, 3.0, 14.88], [8.99, 8.99, 14.88], [3.0, 8.99, 14.88], [8.99, 3.0, 14.88], [0.0, 7.49, 14.88], [5.99, 10.48, 14.88], [5.99, 4.49, 14.88], [0.0, 1.5, 14.88], [9.59, 10.77, 15.24], [3.6, 7.2, 15.24], [2.39, 4.78, 15.24], [8.38, 1.21, 15.24], [10.77, 2.63, 15.48], [1.21, 8.62, 15.48], [7.2, 9.35, 15.48], [4.78, 3.36, 15.48], [6.6, 5.62, 16.09], [11.37, 6.36, 16.09], [0.61, 0.37, 16.09], [5.38, 11.61, 16.09], [3.0, 0.0, 16.37], [8.99, 5.99, 16.37], [3.0, 5.99, 16.37], [8.99, 0.0, 16.37], [2.63, 2.39, 16.66], [3.36, 9.59, 16.66], [8.62, 3.6, 16.66], [9.35, 8.38, 16.66], [0.37, 4.21, 17.26], [6.36, 1.78, 17.26], [11.61, 10.2, 17.26], [5.62, 7.77, 17.26], [7.77, 11.37, 17.5], [4.21, 5.38, 17.5], [10.2, 0.61, 17.5], [1.78, 6.6, 17.5], [7.49, 8.99, 17.87], [4.49, 3.0, 17.87], [10.48, 3.0, 17.87], [1.5, 8.99, 17.87], [0.0, 0.0, 17.87], [0.0, 5.99, 17.87], [5.99, 0.0, 17.87], [5.99, 5.99, 17.87], [4.49, 8.99, 17.87], [7.49, 3.0, 17.87], [1.5, 3.0, 17.87], [10.48, 8.99, 17.87], [4.21, 0.61, 18.24], [7.77, 6.6, 18.24], [1.78, 11.37, 18.24], [10.2, 5.38, 18.24], [11.61, 7.77, 18.48], [5.62, 10.2, 18.48], [0.37, 1.78, 18.48], [6.36, 4.21, 18.48], [9.35, 9.59, 19.08], [8.62, 2.39, 19.08], [3.36, 8.38, 19.08], [2.63, 3.6, 19.08], [8.99, 0.0, 19.37], [3.0, 5.99, 19.37], [8.99, 5.99, 19.37], [3.0, 0.0, 19.37], [5.38, 6.36, 19.65], [0.61, 5.62, 19.65], [11.37, 11.61, 19.65], [6.6, 0.37, 19.65], [1.21, 9.35, 20.26], [10.77, 3.36, 20.26], [4.78, 2.63, 20.26], [7.2, 8.62, 20.26], [2.39, 1.21, 20.5], [8.38, 4.78, 20.5], [9.59, 7.2, 20.5], [3.6, 10.77, 20.5], [5.99, 10.48, 20.87], [0.0, 7.49, 20.87], [0.0, 1.5, 20.87], [5.99, 4.49, 20.87], [8.99, 8.99, 20.87], [3.0, 3.0, 20.87], [8.99, 3.0, 20.87], [3.0, 8.99, 20.87], [5.99, 1.5, 20.87], [0.0, 4.49, 20.87], [0.0, 10.48, 20.87], [5.99, 7.49, 20.87], [3.6, 4.78, 21.23], [9.59, 1.21, 21.23], [8.38, 10.77, 21.23], [2.39, 7.2, 21.23], [4.78, 8.62, 21.47], [7.2, 2.63, 21.47], [1.21, 3.36, 21.47], [10.77, 9.35, 21.47], [0.61, 11.61, 22.08], [5.38, 0.37, 22.08], [6.6, 6.36, 22.08], [11.37, 5.62, 22.08], [8.99, 5.99, 22.36], [3.0, 0.0, 22.36], [8.99, 0.0, 22.36], [3.0, 5.99, 22.36], [8.62, 8.38, 22.65], [9.35, 3.6, 22.65], [2.63, 9.59, 22.65], [3.36, 2.39, 22.65], [6.34, 10.2, 23.25], [0.36, 7.77, 23.24], [5.61, 4.2, 23.22], [11.63, 1.77, 23.25], [1.79, 5.37, 23.5], [10.21, 11.41, 23.52], [4.2, 6.59, 23.51], [7.75, 0.6, 23.46], [1.5, 2.99, 23.85], [10.48, 8.98, 23.86], [4.49, 8.98, 23.84], [7.47, 2.97, 23.81], [5.96, 5.98, 23.85], [5.96, 0.01, 23.86], [0.03, 5.97, 23.86], [0.04, 0.01, 23.89], [10.49, 2.98, 23.83], [1.49, 8.97, 23.83], [7.48, 8.99, 23.85], [4.48, 3.02, 23.85], [10.21, 6.55, 24.21], [1.8, 0.61, 24.25], [7.75, 5.34, 24.2], [4.19, 11.41, 24.25], [5.61, 1.81, 24.45], [11.61, 4.17, 24.49], [6.35, 7.77, 24.46], [0.37, 10.19, 24.44], [3.34, 3.66, 25.04], [2.62, 8.31, 25.01], [9.34, 2.31, 24.98], [8.63, 9.61, 25.03], [3.0, 6.0, 25.56], [8.93, 11.94, 25.34], [2.99, 0.02, 25.47], [8.98, 5.94, 25.3], [11.48, 0.35, 25.78], [6.59, 11.66, 25.62], [5.39, 5.61, 25.63], [0.62, 6.32, 25.63], [7.21, 3.28, 26.29], [4.76, 9.44, 26.18], [10.82, 8.61, 26.2], [1.22, 2.53, 26.37], [8.42, 7.23, 26.34], [2.35, 10.7, 26.47], [3.61, 1.32, 26.47], [9.5, 4.7, 26.47], [11.98, 4.46, 26.86], [5.82, 1.49, 26.84], [6.03, 7.53, 26.79], [0.11, 10.4, 26.78], [3.0, 3.03, 26.73], [8.97, 8.99, 26.81], [2.99, 8.98, 26.68], [9.02, 2.88, 26.67], [0.03, 7.46, 26.83], [5.98, 10.52, 26.83], [6.02, 4.48, 26.82], [0.01, 1.46, 27.08], [9.66, 10.72, 27.14], [3.78, 7.39, 27.26], [2.27, 4.67, 27.28], [8.47, 1.19, 27.22], [10.71, 2.64, 27.38], [1.3, 8.55, 27.41], [7.19, 9.37, 27.31], [4.73, 3.44, 27.41], [6.81, 5.64, 27.88], [11.33, 6.32, 27.98], [5.5, 11.66, 28.07], [9.03, 6.09, 28.2], [9.32, 0.03, 28.29], [9.31, 8.28, 28.51], [10.18, 7.39, 39.03], [10.18, 9.39, 37.19], [10.18, 7.39, 35.34], [10.26, 9.42, 33.48], [10.19, 7.41, 31.61], [10.24, 9.53, 29.8], [6.19, 7.39, 39.03], [6.19, 9.39, 37.19], [6.19, 7.39, 35.34], [6.11, 9.39, 33.52], [6.01, 7.45, 31.65], [6.01, 9.44, 29.67], [8.18, 5.4, 39.03], [8.18, 7.39, 37.19], [8.18, 5.4, 35.34], [8.17, 7.38, 33.49], [8.16, 5.44, 31.61], [7.89, 7.71, 30.01], [10.18, 3.4, 39.03], [10.18, 5.4, 37.19], [10.18, 3.4, 35.34], [10.22, 5.42, 33.46], [10.21, 3.29, 31.84], [10.43, 5.09, 30.12], [2.19, 7.39, 39.03], [2.19, 9.39, 37.19], [2.19, 7.39, 35.34], [2.17, 9.4, 33.44], [2.22, 7.39, 31.51], [2.07, 9.47, 29.48], [4.19, 5.4, 39.03], [4.19, 7.39, 37.19], [4.19, 5.4, 35.34], [4.13, 7.41, 33.49], [4.13, 5.42, 31.54], [4.04, 7.4, 29.41], [6.19, 3.4, 39.03], [6.19, 5.4, 37.19], [6.19, 3.4, 35.34], [6.14, 5.42, 33.46], [6.13, 3.4, 31.62], [6.05, 5.47, 29.79], [8.18, 1.4, 39.03], [8.18, 3.4, 37.19], [8.18, 1.4, 35.34], [8.14, 3.43, 33.51], [8.2, 1.43, 31.71], [8.19, 3.42, 29.83], [10.18, 11.39, 39.03], [10.18, 1.4, 37.19], [10.18, 11.39, 35.34], [10.23, 1.35, 33.54], [10.28, 11.47, 31.57], [10.27, 1.64, 29.75], [0.2, 5.4, 39.03], [0.2, 7.39, 37.19], [0.2, 5.4, 35.34], [0.23, 7.4, 33.46], [0.46, 5.37, 31.67], [0.23, 7.31, 29.76], [2.19, 3.4, 39.03], [2.19, 5.4, 37.19], [2.19, 3.4, 35.34], [2.27, 5.4, 33.52], [2.32, 3.38, 31.58], [2.27, 5.28, 29.4], [4.19, 1.4, 39.03], [4.19, 3.4, 37.19], [4.19, 1.4, 35.34], [4.2, 3.39, 33.49], [4.13, 1.39, 31.57], [4.21, 3.31, 29.58], [6.19, 11.39, 39.03], [6.19, 1.4, 37.19], [6.19, 11.39, 35.34], [6.15, 1.4, 33.49], [6.0, 11.35, 31.7], [6.23, 1.4, 29.83], [8.18, 9.39, 39.03], [8.18, 11.39, 37.19], [8.18, 9.39, 35.34], [8.17, 11.42, 33.52], [8.19, 9.45, 31.85], [8.04, 11.31, 30.08], [0.2, 1.4, 39.03], [0.2, 3.4, 37.19], [0.2, 1.4, 35.34], [0.28, 3.39, 33.5], [0.3, 1.39, 31.61], [0.4, 3.36, 29.75], [2.19, 11.39, 39.03], [2.19, 1.4, 37.19], [2.19, 11.39, 35.34], [2.21, 1.38, 33.48], [2.2, 11.38, 31.42], [2.21, 1.42, 29.51], [4.19, 9.39, 39.03], [4.19, 11.39, 37.19], [4.19, 9.39, 35.34], [4.1, 11.37, 33.49], [4.06, 9.37, 31.52], [4.09, 11.41, 29.57], [0.2, 9.39, 39.03], [0.2, 11.39, 37.19], [0.2, 9.39, 35.34], [0.26, 11.38, 33.46], [0.25, 9.43, 31.53], [0.12, 11.69, 29.34]], "largest_force_eV_per_A": 0.069}, "notes_on_the_results": {"warnings": ["Y₃Al₅O₁₂'s bare levels, and so the dipole, are those of its partly filled plane, and may be far from a real surface's. So may the line-up, where the crystals hardly bond."]}, "run_times": ["structure search with the learned potential PET-MAD and D3 (388 atoms): 1,613 s on 16 vCPUs (AMD EPYC).", "r²SCAN+rVV10 potentials and edges of a bulk crystal in our DFT code (80 atoms): 13 s on 16 vCPUs (AMD EPYC).", "HSE06 band edges of a bulk crystal in our DFT code (80 atoms): 28 s on 60 vCPUs (AMD EPYC).", "r²SCAN+rVV10 relaxation of a slab in our DFT code, 3 runs (108 to 388 atoms): 76 to 3,084 s each on 16 vCPUs (AMD EPYC, Intel Xeon).", "r²SCAN+rVV10 single point of a slab in our DFT code, 3 runs (108 to 388 atoms): 103 to 1,445 s each on 16 vCPUs (AMD EPYC, Intel Xeon)."]}